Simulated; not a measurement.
{"material": "amorphous Si₉₃Mg₇ oxynitride with 24% N", "family": "silicate, aluminate and oxynitride glasses", "design": {"Al": 0, "Mg": 7, "Sr": 0, "La": 0, "Y": 0, "Sc": 0, "Ta": 0, "Ti": 0, "nitrogen": 24}, "nominal_atomic_percent": {"Si": 34.15, "Mg": 2.57, "O": 48.09, "N": 15.19}, "method": "One small cell of this glass, which a learned potential quenched from the melt. r²SCAN in the DFT code relaxed the atoms without spin, in a cell whose volume the potential had set, and HSE06 was run on the result. A gap lies between a cell's highest filled and lowest empty levels at Γ, so tail and defect states count. The formation energy is from the elements' crystals and O₂ and N₂ molecules, with no correction. The quench is many orders of magnitude faster than any real melt's, and the glass has no hydrogen or pores, so a deposited film may be denser or lighter. This composition may crystallise, unmix or lose nitrogen when it is really melted.", "check_against_measurements": "None of these values has been checked against measurements.", "atoms_in_the_cell": {"Mg": 2, "N": 12, "O": 38, "Si": 27}, "shows_crystalline_order": false, "formation_energy_ev_per_atom": -2.38, "r2scan_gap_ev": 4.082, "hse06_gap_ev": 5.041, "relaxation": {"converged": true, "steps": 7, "energy_change_ev": -0.111, "largest_force_left_ev_per_angstrom": 0.027}, "structure_from_the_learned_potential": {"cubic_cell_side_angstrom": 10.141, "positions_angstrom": {"Mg": [[6.35, 3.111, 0.322], [9.093, 5.683, 1.325]], "N": [[7.669, 2.521, 3.964], [9.985, 4.054, 2.942], [8.828, 7.284, 5.059], [1.052, 5.178, 0.654], [3.571, 6.341, 9.741], [7.491, 4.312, 1.756], [8.807, 4.562, 5.524], [3.816, 0.794, 2.015], [5.415, 0.759, 4.49], [2.463, 3.935, 8.806], [6.083, 3.403, 5.686], [6.197, 1.108, 0.69]], "O": [[3.5, 3.557, 5.935], [8.271, 0.785, 9.059], [8.346, 2.114, 6.695], [9.207, 8.123, 7.739], [4.982, 3.151, 3.092], [2.382, 1.233, 9.724], [6.239, 0.639, 7.193], [5.124, 5.665, 2.314], [2.04, 1.735, 7.152], [1.023, 3.244, 5.238], [2.736, 4.524, 2.633], [0.531, 8.668, 5.685], [1.1, 7.614, 9.513], [7.563, 6.936, 2.132], [4.87, 7.695, 7.898], [3.047, 9.114, 3.711], [8.768, 6.785, 9.985], [2.789, 1.429, 4.559], [5.804, 8.929, 1.996], [6.834, 5.665, 4.191], [6.198, 7.398, 10.109], [0.316, 2.938, 8.996], [4.463, 3.938, 0.543], [4.282, 9.156, 10.08], [0.95, 5.879, 4.728], [6.959, 6.427, 6.69], [8.658, 1.857, 1.443], [0.603, 7.987, 3.185], [0.183, 5.617, 8.216], [4.618, 5.9, 5.907], [8.13, 9.304, 0.944], [7.951, 9.669, 5.763], [2.494, 7.506, 1.651], [4.919, 4.536, 8.044], [1.397, 9.972, 1.711], [1.596, 2.486, 1.624], [6.811, 2.925, 8.654], [5.613, 8.497, 5.64]], "Si": [[4.275, 4.301, 2.183], [6.307, 9.973, 5.76], [7.818, 3.168, 5.598], [1.926, 8.7, 2.58], [7.858, 5.984, 5.401], [3.813, 0.443, 3.746], [7.009, 8.15, 1.178], [0.143, 4.446, 4.658], [7.379, 1.623, 7.951], [4.829, 4.339, 6.407], [2.053, 6.709, 0.335], [2.311, 1.086, 1.216], [0.87, 4.487, 9.154], [9.079, 8.571, 6.183], [3.885, 4.708, 9.272], [9.808, 7.092, 8.848], [0.321, 7.39, 4.642], [7.827, 0.728, 0.503], [1.311, 4.024, 1.988], [1.842, 2.322, 8.648], [5.481, 7.137, 6.53], [2.349, 2.463, 5.721], [5.047, 10.112, 1.1], [4.71, 7.68, 9.495], [6.72, 5.589, 2.599], [5.93, 2.422, 4.223], [8.442, 3.093, 2.531]]}}, "structure_relaxed_by_dft": {"cubic_cell_side_angstrom": 10.141, "positions_angstrom": {"Mg": [[6.354, 3.113, 0.275], [9.051, 5.701, 1.271]], "N": [[7.664, 2.517, 3.972], [9.991, 4.048, 2.943], [8.831, 7.261, 5.056], [1.019, 5.188, 0.629], [3.559, 6.346, 9.757], [7.494, 4.3, 1.757], [8.832, 4.548, 5.539], [3.793, 0.807, 2.0], [5.396, 0.767, 4.507], [2.47, 3.92, 8.818], [6.114, 3.395, 5.718], [6.212, 1.11, 0.675]], "O": [[3.534, 3.542, 5.983], [8.279, 0.75, 9.065], [8.39, 2.08, 6.692], [9.198, 8.131, 7.714], [4.992, 3.161, 3.112], [2.351, 1.207, 9.702], [6.257, 0.649, 7.189], [5.123, 5.667, 2.327], [2.024, 1.733, 7.143], [1.053, 3.271, 5.249], [2.732, 4.508, 2.594], [0.514, 8.687, 5.656], [1.085, 7.626, 9.506], [7.554, 6.931, 2.162], [4.918, 7.668, 7.936], [3.012, 9.146, 3.711], [8.755, 6.794, 9.944], [2.778, 1.45, 4.548], [5.778, 8.961, 2.027], [6.834, 5.622, 4.202], [6.172, 7.392, 0.039], [0.305, 2.951, 8.961], [4.471, 3.925, 0.55], [4.291, 9.167, 10.078], [0.956, 5.896, 4.72], [6.978, 6.419, 6.69], [8.674, 1.862, 1.426], [0.598, 7.979, 3.163], [0.191, 5.628, 8.195], [4.633, 5.888, 5.937], [8.121, 9.289, 0.974], [7.937, 9.654, 5.731], [2.489, 7.538, 1.632], [4.934, 4.549, 8.086], [1.372, 9.981, 1.696], [1.557, 2.485, 1.578], [6.878, 2.923, 8.635], [5.59, 8.496, 5.667]], "Si": [[4.284, 4.298, 2.186], [6.294, 9.969, 5.776], [7.851, 3.143, 5.611], [1.909, 8.718, 2.571], [7.865, 5.961, 5.402], [3.805, 0.464, 3.736], [6.98, 8.162, 1.238], [0.16, 4.461, 4.658], [7.417, 1.613, 7.954], [4.863, 4.329, 6.451], [2.033, 6.725, 0.326], [2.288, 1.086, 1.192], [0.872, 4.49, 9.117], [9.063, 8.568, 6.159], [3.876, 4.719, 9.285], [9.802, 7.107, 8.823], [0.314, 7.401, 4.629], [7.836, 0.705, 0.509], [1.302, 4.022, 1.952], [1.827, 2.314, 8.64], [5.499, 7.127, 6.55], [2.368, 2.473, 5.731], [5.053, 10.14, 1.101], [4.716, 7.687, 9.528], [6.72, 5.573, 2.612], [5.935, 2.43, 4.25], [8.439, 3.069, 2.529]]}}, "run_times": ["a learned potential's quench at 7 K/ps in LAMMPS, 4 melts to a run, 4 runs (397 to 403 atoms): 3,642 to 3,719 s each on 4 vCPUs (AMD EPYC).", "a learned potential's quench of 6 small cells in LAMMPS (79 atoms): 256 s on 4 vCPUs (AMD EPYC).", "r²SCAN relaxation, 6 runs (79 atoms): 18 to 64 s each on 16 vCPUs (AMD EPYC, Intel Xeon).", "r²SCAN single point, 6 runs (79 atoms): 6 to 10 s each on 16 vCPUs (AMD EPYC).", "HSE06 single point, 6 runs (79 atoms): 22 to 113 s each on 16 vCPUs (AMD EPYC, Intel Xeon)."]}